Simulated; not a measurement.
{"title": "Diffusion of Ni through RhSi, as an interstitial", "series": ["Guests in RhSi, between the sites", "Ni in silicides, between the sites"], "method": "Plane-wave PAW DFT in our DFT code, in a neutral periodic cell of the ideal crystal, of fixed size, at 0 K, with no zero-point energy or spin–orbit coupling. The learned potential PET-OMat-S 1.0 proposed starting structures, and gives none of the values. r²SCAN relaxed them with quicker settings: a 2×2×2 k-mesh, a smearing of 0.2 eV, coarser grids, larger cores for a host's late metals, and plane waves that fade out around 390 eV. r²SCAN's energies are single points at those structures, on a 6×6×5 mesh (interpolated from a coarser one) with that cutoff at 510 eV and a search for lower electronic and magnetic states, and are extrapolated from a smearing of 0.1 eV to none. PBEsol, RPBE and optB86b-vdW gave single points on the coarse mesh, with spin only where r²SCAN has moments and with those structures stretched to each one's own lattice, and take r²SCAN's correction for the mesh.", "search": "The potential found 7 forms and tried 34 paths between them. r²SCAN then made 12 relaxations, screened the saddles that could matter by single points, and made 4 climbing-image elastic bands, from bent starts. No saddle's vibrations were calculated. The search lets the guest push out a host atom that stays near, but adds no other defect to the ideal crystal. This is diffusion through the perfect lattice, while in a real film grain boundaries are often much faster.", "definitions": "The migration barrier is the highest saddle of the lowest path found on which the guest can travel without end, over the defect's lowest form. The highest saddle over the guest's own element is the solution energy plus the barrier. The guest comes from face-centred cubic Ni, whose atoms' moments, in μB, are 0.7 in r²SCAN, 0.6 in PBEsol, 0.7 in RPBE and 0.6 in optB86b-vdW. A relaxation volume is by how much the defect would swell the crystal at a fixed shape (which the bulk modulus also assumes), and directions are on the conventional cell's three axes.", "known_errors": "Interstitials' barriers in compounds haven't been checked against measurements. In tests, a final mesh 1.6 times as dense moved 9 barriers by 0.01 eV on average (0.4% of their size, and 0.03 eV at most), and 21 vacancies' formation energies by 0.03 eV on average (1.4% of their size, and 0.13 eV at most). Cells of twice the size moved 14 barriers by 0.09 eV on average (3.0% of their size, and 0.39 eV at most), and 12 vacancies' formation energies by 0.07 eV on average (2.3% of their size, and 0.29 eV at most). VASP in our DFT code's place moved 7 barriers by 0.01 eV on average (0.3% of their size, and 0.02 eV at most), and 4 vacancies' formation energies by 0.01 eV on average (0.3% of their size, and 0.02 eV at most). The search can miss a lower path or form. Of 53 routes that a test searched again, twice as hard and with other potentials, 4 ended with a saddle or a resting form over 0.1 eV lower, and 2 with one that much higher, by up to 23% of the barrier. ", "host": {"name": "RhSi", "structure": "MnP type", "space_group": "Pnma (62)", "r²SCAN lattice constants, Å": [5.545, 3.092, 6.376], "r²SCAN bulk modulus, GPa": 218, "supercell": "96 sites, at least 11.26 Å from their images", "formation energy, eV per atom": {"r²SCAN": -0.85, "PBEsol": -0.89, "RPBE": -0.79, "optB86b-vdW": -0.78}, "r²SCAN mean Bader charges, e": {"Rh": -0.81, "Si": 0.81}, "r²SCAN chemical potentials, in eV from the pure elements'": {"Rh-rich": {"Rh": 0.0, "Si": -1.69}, "Si-rich": {"Rh": -1.69, "Si": 0.0}}}, "values": {"migration barrier, eV": {"r²SCAN": 1.67, "PBEsol": 1.65, "RPBE": 1.51, "optB86b-vdW": 1.64}, "solution energy, eV": {"r²SCAN": 1.3, "PBEsol": 1.27, "RPBE": 1.23, "optB86b-vdW": 1.17}, "highest saddle over the guest's own element, eV": {"r²SCAN": 2.98, "PBEsol": 2.92, "RPBE": 2.74, "optB86b-vdW": 2.81}, "directions": "That barrier is for travel along [0 1 0] or any equivalent.", "migration barrier in all three dimensions, eV": {"r²SCAN": 2.48, "PBEsol": 2.6, "RPBE": 2.34, "optB86b-vdW": 2.5}, "agreement": "r²SCAN, PBEsol, RPBE and optB86b-vdW put the migration barrier from 1.51 to 1.67 eV, a spread of 10% of r²SCAN's value."}, "rates": {"about": "Each is log₁₀ of a rate in s⁻¹, as ν exp(−E/kT) with that functional's energy. ν is 3.8 THz, the frequency in a sine-shaped well of the limiting hop's r²SCAN height, length and mass. That leaves out the entropy and the number of equivalent hops, which can add two or more decades, and an error of 0.1 eV is 0.75 decades at 400 °C.", "one interstitial's passages over the highest saddle": {"100 °C": {"r²SCAN": -10.0, "PBEsol": -9.7, "RPBE": -7.8, "optB86b-vdW": -9.6}, "400 °C": {"r²SCAN": 0.0, "PBEsol": 0.3, "RPBE": 1.3, "optB86b-vdW": 0.3}, "800 °C": {"r²SCAN": 4.7, "PBEsol": 4.8, "RPBE": 5.5, "optB86b-vdW": 4.9}}}, "the lowest form, in r²SCAN": {"form": "The guest lies off the sites, 1.83 Å from the nearest.", "guest's nearest atoms' distances, Å": {"Si": [2.1, 2.1, 2.18, 2.27], "Rh": [2.49, 2.49, 2.55, 2.55, 2.58, 2.72]}, "guest's Bader charge, e": -0.96, "guest's Bader volume, Å³": 11.2, "guest's moment, μB": 0.0, "relaxation volume, Å³": 11.9, "atoms around the guest (x y z from it, Å)": "Si 0.02 1.80 -1.08; Si 0.02 -1.80 -1.08; Si 2.18 0.00 -0.15; Si -0.69 0.00 2.16; Rh 1.06 1.80 1.35; Rh 1.06 -1.80 1.35; Rh -1.74 -1.73 0.68; Rh -1.74 1.73 0.68; Rh -1.73 0.00 -1.92; Rh 1.06 0.00 -2.50; Si -3.42 0.00 -0.21"}, "the highest saddle, in r²SCAN": {"on a hop in which": "the guest moves 3.09 Å", "guest's nearest atoms' distances, Å": {"Si": [2.12, 2.2, 2.56, 2.63], "Rh": [2.43, 2.49, 2.61, 2.64]}, "guest's Bader charge, e": -0.4, "guest's Bader volume, Å³": 12.0, "guest's moment, μB": 0.0, "relaxation volume, Å³": 12.8, "atoms around the guest (x y z from it, Å)": "Si 0.38 0.48 2.03; Si -1.92 -1.00 -0.39; Rh -0.87 0.53 -2.21; Rh 2.00 0.50 -1.40; Si -1.75 1.84 -0.35; Rh -0.91 -1.41 2.00; Si 0.17 -2.61 0.29; Rh 1.92 -1.21 1.35; Rh -0.91 2.33 1.90; Rh 1.89 2.16 1.32; Si 0.88 -1.01 -2.92; Rh -0.84 -2.52 -1.96; Rh 1.94 -2.52 -1.33"}, "path": {"about": "Energies here are r²SCAN's with the quicker settings, over form A, which is the lowest with the final ones. These hops can be repeated without end, and each round advances the guest by 3.09 Å along [0 1 0] on average.", "forms": {"A": {"energy, eV": 0.0, "form": "The guest lies off the sites, 1.83 Å from the nearest."}}, "hops": [{"from": "A", "to": "A", "in which": "the guest moves 3.09 Å", "top, eV": 1.67}]}, "run_times": ["r²SCAN relaxation of the perfect supercell, in our DFT code (96 atoms): 36 s on 16 vCPUs (AMD EPYC).", "r²SCAN single points at the full cutoff, on the fine mesh with a search for lower electronic states, and on the coarse mesh, in our DFT code, 4 runs (96 to 97 atoms): 36 to 72 s each on one H100.", "single points in PBEsol, RPBE, optB86b-vdW, in our DFT code, 2 runs (96 to 97 atoms): 10 to 32 s each on one H100.", "relaxations of a reference crystal or molecule in each functional, in our DFT code, 8 runs (1 to 8 atoms): 6 to 96 s each on 8 vCPUs (AMD EPYC, AMD EPYC 9755).", "a search for forms and paths with the learned potential PET-OMat-S 1.0, which only proposes structures (97 atoms): 360 s on 8 vCPUs (Intel Xeon).", "a stretch of the search for the lowest path, which is many r²SCAN relaxations and elastic bands, in our DFT code (97 atoms): 114 s on one H100."]}